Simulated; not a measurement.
{"formula": "BaRh2(P2O7)2", "space_group": "P-1", "property": "effective masses", "method": {"name": "r²SCAN without spin–orbit coupling or phonons, as the bare bands' conductivity masses, averaged over each edge's carriers at 300 K", "program": "The DFT code and BoltzTraP2 26.3.1"}, "notes": ["A carrier's mass is the harmonic mean over directions.", "The distance to the next band is the least at one k-point, among the states within 0.1 eV of the edge.", "Values are capped at 50 mₑ. A heavier mass is only rough, and the interpolation's noise can make it far too light.", "Coordinates of k are in the reciprocal axes of the conventional cell.", "The remaining notes are on the crystal's structure and ground state.", "In our tests on compounds of Rh, Ir, Pd, Pt or Au with oxygen or a halogen, the gap in r²SCAN was typically 30 to 50% narrower than HSE06's, which may itself be too wide."], "caution": "Some of these results are doubtful; see the notes after them.", "structure": {"cell": {"a": 6.181, "b": 6.226, "c": 7.775, "alpha": 97.14, "beta": 101.07, "gamma": 105.72}, "sites": [["Ba", "1a", 0, 0, 0], ["Rh", "2i", 0.3714, 0.6926, 0.2244], ["P", "2i", 0.18, 0.4563, 0.8012], ["P", "2i", 0.4788, 0.2486, 0.3346], ["O", "2i", 0.0658, 0.6966, 0.28], ["O", "2i", 0.2029, 0.6387, 0.9602], ["O", "2i", 0.264, 0.5918, 0.6518], ["O", "2i", 0.3076, 0.3603, 0.2383], ["O", "2i", 0.3262, 0.2988, 0.8442], ["O", "2i", 0.4329, 0.026, 0.2063], ["O", "2i", 0.454, 0.224, 0.5195]], "relaxed_in": "r²SCAN", "starting_structure": "a guess, made by putting other elements into another crystal's structure, and relaxing or resizing it with learned potentials"}, "values": {"electron_mass_mₑ": 2.8, "electron_masses_by_direction_mₑ": {"at 6° from b": 1.1, "at 6° from the normal to the ab plane": 7.7, "at 13° from the normal to the bc plane": 46}, "electron_density_of_states_mass_mₑ": 5.2, "effective_density_of_conduction_states_at_300_K_per_cm3": 3e+20, "conduction_bottom_at": "zone-boundary point k = (0.5, 0, −0.5)", "distance_to_the_next_conduction_band_eV": 0.07, "hole_mass_mₑ": 4.8, "hole_masses_by_direction_mₑ": {"along b": 2.0, "at 8° from c": 8.6, "normal to the bc plane": "over 50"}, "hole_density_of_states_mass_mₑ": 7.7, "effective_density_of_valence_states_at_300_K_per_cm3": 5.4e+20, "valence_top_at": "zone-boundary point k = (0.5, 0, 0)", "distance_to_the_next_valence_band_eV": 0.09}, "ground_state": {"method": "r²SCAN", "program": "dft", "energy_above_hull_meV_per_atom": 0, "magnetic_order": "none"}, "notes_on_the_results": {"notes": ["Holes, whose edge lies at the zone-boundary point k = (0.5, 0, 0): 1.98 mₑ along b, 8.56 at 8° from c and 160 normal to the bc plane, with a harmonic mean of 4.78. Their density-of-states mass, with all bands and valleys, is 7.75 mₑ. At the edge's own wavevector, the next band lies 0.24 eV lower. Among the states within 0.1 eV of the edge, that vertical distance falls to about 0.09 eV.", "The gap of these bands, 2.12 eV, is well under HSE06's with spin–orbit coupling, 3.76, but HSE06 can overstate the gaps of such compounds, so either may be the nearer."], "on_the_method": {"known_error": "We have no test on bands as narrow as its holes', whose masses depend strongly on the functional, and whose real carriers often hop as small polarons."}}, "run_times": {"this_property": ["r²SCAN single point with band energies, 5 runs (21 atoms, 45 k-points): from 15 s to 30 s (both of those: bands at 320 k-points) on 16 vCPUs (AMD EPYC), summing to 1.8 min.", "r²SCAN single point with band energies (21 atoms, 45 k-points, bands at 1 k-point): 19 s on 4 vCPUs (AMD EPYC).", "BoltzTraP2, band interpolation and Boltzmann transport (21 atoms, 9 bands, 642 irreducible k-points): 12 s on 4 vCPUs (AMD EPYC).", "Together these used 30 vCPU-minutes."]}}